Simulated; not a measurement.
{"series": "On metals with an adatom, a metal atom takes 2 Me₂amd", "what_changes": "the surface", "about": "These values are gathered from the members' own records, and the series may have further members that aren't given here. A pair of members is compared in the methods that have both. The methods disagree on it if two put it in opposite orders, each by more than any stated margin, and it's otherwise too close to tell if one is within that margin. Signs are counted likewise. A percentage is null where the mean size is within the margin. Agreement between methods doesn't show that they're right.", "quantities": [{"quantity": "the energy to take up the last ligand from its acid, in eV", "methods_and_checks": ["A model of a step in thermal atomic layer etching. Materials and reagents are varied systematically, so this pair needn't be a known or workable etch. Each value is the energy of its equation's right side less the left, so a large positive one is a very unfavourable step. What isn't in square brackets is a gas. Each gas is the one written molecule, though some would condense or form dimers, as those of Al and Ga do strongly. Plane-wave PAW DFT, with no zero-point terms. Learned potentials proposed the structures, r²SCAN+rVV10 converged them, and any other method is a single point on those. RPBE has no dispersion term, so can put a state that dispersion binds, as it does a large adsorbed molecule, far too high. This sort of step hasn't been checked against measurements on surfaces."], "members": [{"member": "Co(0001) with an adatom", "note": "[Co with 1 Me₂amd] + H(Me₂amd) → [Co with 2 Me₂amd] + 0.5 H₂. Me₂amd is N,N'-dimethylacetamidinate. By a learned potential, the surface with 2 Me₂amd on its Co atom is metastable by about 0.6 eV.", "r²SCAN+rVV10": -1.82, "rev-vdW-DF2": -1.76, "RPBE": -0.24}, {"member": "Cu(111) with an adatom", "note": "[Cu with 1 Me₂amd] + H(Me₂amd) → [Cu with 2 Me₂amd] + 0.5 H₂. Me₂amd is N,N'-dimethylacetamidinate.", "r²SCAN+rVV10": -1.44, "rev-vdW-DF2": -1.13, "RPBE": 0.29}], "agreement": {"margin": 0.03, "rev-vdW-DF2 against r²SCAN+rVV10": {"on_each_member's_sign": {"agree": 2, "disagree": 0}, "on_each_pair's_order": {"agree": 1, "disagree": 0}, "mean_difference": 0.185, "mean_absolute_difference_as_percent_of_the_mean_size": 11.3, "mean_absolute_difference_in_changes_between_members_as_percent_of_their_mean_size": 65.8}, "RPBE against r²SCAN+rVV10": {"on_each_member's_sign": {"agree": 1, "disagree": 1}, "on_each_pair's_order": {"agree": 1, "disagree": 0}, "mean_difference": 1.66, "mean_absolute_difference_as_percent_of_the_mean_size": 101.5, "mean_absolute_difference_in_changes_between_members_as_percent_of_their_mean_size": 39.5}}}, {"quantity": "the energy for the atom to leave with its ligands, in eV", "methods_and_checks": ["A model of a step in thermal atomic layer etching. Materials and reagents are varied systematically, so this pair needn't be a known or workable etch. Each value is the energy of its equation's right side less the left, so a large positive one is a very unfavourable step. What isn't in square brackets is a gas. Each gas is the one written molecule, though some would condense or form dimers, as those of Al and Ga do strongly. Plane-wave PAW DFT, with no zero-point terms. Learned potentials proposed the structures, r²SCAN+rVV10 converged them, and any other method is a single point on those. RPBE has no dispersion term, so can put a state that dispersion binds, as it does a large adsorbed molecule, far too high. This sort of step hasn't been checked against measurements on surfaces."], "members": [{"member": "Co(0001) with an adatom", "note": "[Co with 2 Me₂amd] → [flat surface] + Co(Me₂amd)₂. In r²SCAN+rVV10 another spin of Co(Me₂amd)₂ lies within 0.3 eV, which the other methods didn't calculate and may prefer. By a learned potential, the surface with 2 Me₂amd on its Co atom is metastable by about 0.6 eV.", "r²SCAN+rVV10": 4.29, "rev-vdW-DF2": 3.71, "RPBE": 1.07}, {"member": "Cu(111) with an adatom", "note": "[Cu with 2 Me₂amd] → [flat surface] + Cu(Me₂amd)₂.", "r²SCAN+rVV10": 3.77, "rev-vdW-DF2": 3.27, "RPBE": 0.54}], "agreement": {"margin": 0.03, "all methods but RPBE": {"on_each_member's_sign": {"agree": 2, "disagree": 0}, "on_each_pair's_order": {"agree": 1, "disagree": 0}}, "all methods": {"on_each_member's_sign": {"agree": 2, "disagree": 0}, "on_each_pair's_order": {"agree": 1, "disagree": 0}}, "rev-vdW-DF2 against r²SCAN+rVV10": {"on_each_member's_sign": {"agree": 2, "disagree": 0}, "on_each_pair's_order": {"agree": 1, "disagree": 0}, "mean_difference": -0.54, "mean_absolute_difference_as_percent_of_the_mean_size": 13.4, "mean_absolute_difference_in_changes_between_members_as_percent_of_their_mean_size": 15.4}, "RPBE against r²SCAN+rVV10": {"on_each_member's_sign": {"agree": 2, "disagree": 0}, "on_each_pair's_order": {"agree": 1, "disagree": 0}, "mean_difference": -3.22, "mean_absolute_difference_as_percent_of_the_mean_size": 80.0, "mean_absolute_difference_in_changes_between_members_as_percent_of_their_mean_size": 1.9}}}, {"quantity": "the energy of the whole removal from this site, in eV", "methods_and_checks": ["A model of a step in thermal atomic layer etching. Materials and reagents are varied systematically, so this pair needn't be a known or workable etch. Each value is the energy of its equation's right side less the left, so a large positive one is a very unfavourable step. What isn't in square brackets is a gas. Each gas is the one written molecule, though some would condense or form dimers, as those of Al and Ga do strongly. Plane-wave PAW DFT, with no zero-point terms. Learned potentials proposed the structures, r²SCAN+rVV10 converged them, and any other method is a single point on those. RPBE has no dispersion term, so can put a state that dispersion binds, as it does a large adsorbed molecule, far too high. This sort of step hasn't been checked against measurements on surfaces."], "members": [{"member": "Co(0001) with an adatom", "note": "[surface] + 2 H(Me₂amd) → [flat surface] + Co(Me₂amd)₂ + H₂. In r²SCAN+rVV10 another spin of Co(Me₂amd)₂ lies within 0.3 eV, which the other methods didn't calculate and may prefer.", "r²SCAN+rVV10": 0.67, "rev-vdW-DF2": 0.49, "RPBE": 0.75}, {"member": "Cu(111) with an adatom", "note": "[surface] + 2 H(Me₂amd) → [flat surface] + Cu(Me₂amd)₂ + H₂.", "r²SCAN+rVV10": 1.13, "rev-vdW-DF2": 1.31, "RPBE": 1.34}], "agreement": {"margin": 0.03, "all methods but RPBE": {"on_each_member's_sign": {"agree": 2, "disagree": 0}, "on_each_pair's_order": {"agree": 1, "disagree": 0}}, "all methods": {"on_each_member's_sign": {"agree": 2, "disagree": 0}, "on_each_pair's_order": {"agree": 1, "disagree": 0}}, "rev-vdW-DF2 against r²SCAN+rVV10": {"on_each_member's_sign": {"agree": 2, "disagree": 0}, "on_each_pair's_order": {"agree": 1, "disagree": 0}, "mean_difference": 0.0, "mean_absolute_difference_as_percent_of_the_mean_size": 20.0, "mean_absolute_difference_in_changes_between_members_as_percent_of_their_mean_size": 78.3}, "RPBE against r²SCAN+rVV10": {"on_each_member's_sign": {"agree": 2, "disagree": 0}, "on_each_pair's_order": {"agree": 1, "disagree": 0}, "mean_difference": 0.145, "mean_absolute_difference_as_percent_of_the_mean_size": 16.1, "mean_absolute_difference_in_changes_between_members_as_percent_of_their_mean_size": 28.3}}}, {"quantity": "the energy of the whole removal from the bulk crystal, in eV", "methods_and_checks": ["A model of a step in thermal atomic layer etching. Materials and reagents are varied systematically, so this pair needn't be a known or workable etch. Each value is the energy of its equation's right side less the left, so a large positive one is a very unfavourable step. What isn't in square brackets is a gas. Each gas is the one written molecule, though some would condense or form dimers, as those of Al and Ga do strongly. Plane-wave PAW DFT, with no zero-point terms. Learned potentials proposed the structures, r²SCAN+rVV10 converged them, and any other method is a single point on those. RPBE has no dispersion term, so can put a state that dispersion binds, as it does a large adsorbed molecule, far too high. This sort of step hasn't been checked against measurements on surfaces."], "members": [{"member": "Co(0001) with an adatom", "note": "[Co's share of the crystal] + 2 H(Me₂amd) → Co(Me₂amd)₂ + H₂. In r²SCAN+rVV10 another spin of Co(Me₂amd)₂ lies within 0.3 eV, which the other methods didn't calculate and may prefer. It doesn't depend on the face.", "r²SCAN+rVV10": 1.53, "rev-vdW-DF2": 1.57, "RPBE": 1.6}, {"member": "Cu(111) with an adatom", "note": "[Cu's share of the crystal] + 2 H(Me₂amd) → Cu(Me₂amd)₂ + H₂. It doesn't depend on the face.", "r²SCAN+rVV10": 2.1, "rev-vdW-DF2": 2.14, "RPBE": 2.05}], "agreement": {"margin": 0.03, "all methods but RPBE": {"on_each_member's_sign": {"agree": 2, "disagree": 0}, "on_each_pair's_order": {"agree": 1, "disagree": 0}}, "all methods": {"on_each_member's_sign": {"agree": 2, "disagree": 0}, "on_each_pair's_order": {"agree": 1, "disagree": 0}}, "rev-vdW-DF2 against r²SCAN+rVV10": {"on_each_member's_sign": {"agree": 2, "disagree": 0}, "on_each_pair's_order": {"agree": 1, "disagree": 0}, "mean_difference": 0.04, "mean_absolute_difference_as_percent_of_the_mean_size": 2.2, "mean_absolute_difference_in_changes_between_members_as_percent_of_their_mean_size": 0.0}, "RPBE against r²SCAN+rVV10": {"on_each_member's_sign": {"agree": 2, "disagree": 0}, "on_each_pair's_order": {"agree": 1, "disagree": 0}, "mean_difference": 0.01, "mean_absolute_difference_as_percent_of_the_mean_size": 3.3, "mean_absolute_difference_in_changes_between_members_as_percent_of_their_mean_size": 21.1}}}]}